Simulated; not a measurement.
{"series": "Paramagnetic pairs with an interstitial H in wurtzite GaN, at the charge 0", "what_changes": "its partner (a small v is a vacancy)", "about": "These values are gathered from the members' own records, and the series may have further members that aren't given here. A pair of members is compared in the methods that have both. The methods disagree on it if two put it in opposite orders, each by more than any stated margin, and it's otherwise too close to tell if one is within that margin. Signs are counted likewise. A percentage is null where the mean size is within the margin. Agreement between methods doesn't show that they're right.", "quantities": [{"quantity": "the principal hyperfine coupling of ⁶⁹Ga, for the shell and along the axis where it's largest in HSE06, in MHz", "methods_and_checks": ["These are calculated by DFT in VASP, in HSE06, a dielectric-dependent PBE0, r²SCAN and PBEsol, all at HSE06's static structure, with no spin–orbit coupling. Even in the hybrids, a small isotropic part can be off by tens of per cent or more for that reason, as each record's tests on radicals show. Each cell has one k-point. For the same spin density a coupling goes as 1/S. Against measured couplings, HSE06's median error in size was 7% for nuclei other than transition-metal guests' own, which passed our check, and 39% for those, which missed it: d³ and d⁵ ions were too small, and the d⁷ and d⁸ ions of Co, Ni and Cu too large."], "members": [{"member": "As_N, S = 1/2", "note": "never the lowest charge", "HSE06": 2556.0, "DD-PBE0": 2502.0, "r²SCAN": 2514.0, "PBEsol": 2154.0}, {"member": "Fe_Ga, S = 2", "HSE06": 18.2, "DD-PBE0": 19.5, "r²SCAN": 21.1, "PBEsol": 23.9}, {"member": "Li_Ga, S = 1/2", "HSE06": -105.0, "DD-PBE0": -100.0, "r²SCAN": -100.0, "PBEsol": -66.5}, {"member": "Mn_Ga, S = 5/2", "HSE06": 18.9, "DD-PBE0": 20.4, "r²SCAN": 24.4, "PBEsol": 26.4}, {"member": "P_N, S = 1/2", "note": "never the lowest charge", "HSE06": 767.0, "DD-PBE0": 762.0, "r²SCAN": 784.0, "PBEsol": 760.0}, {"member": "v_Ga, S = 1", "note": "another state is close", "HSE06": -51.6, "DD-PBE0": -49.5, "r²SCAN": -52.1, "PBEsol": -42.9}], "agreement": {"margin": 1.0, "all methods": {"on_each_member's_sign": {"agree": 6, "disagree": 0}, "on_each_pair's_order": {"agree": 14, "disagree": 0, "too_close_to_tell": 1}}, "DD-PBE0 against HSE06": {"on_each_member's_sign": {"agree": 6, "disagree": 0}, "on_each_pair's_order": {"agree": 14, "disagree": 0, "too_close_to_tell": 1}, "mean_difference": -8.18, "mean_absolute_difference_as_percent_of_the_mean_size": 2.0, "mean_absolute_difference_in_changes_between_members_as_percent_of_their_mean_size": 2.0}, "r²SCAN against HSE06": {"on_each_member's_sign": {"agree": 6, "disagree": 0}, "on_each_pair's_order": {"agree": 14, "disagree": 0, "too_close_to_tell": 1}, "mean_difference": -2.02, "mean_absolute_difference_as_percent_of_the_mean_size": 2.1, "mean_absolute_difference_in_changes_between_members_as_percent_of_their_mean_size": 2.0}, "PBEsol against HSE06": {"on_each_member's_sign": {"agree": 6, "disagree": 0}, "on_each_pair's_order": {"agree": 14, "disagree": 0, "too_close_to_tell": 1}, "mean_difference": -58.1, "mean_absolute_difference_as_percent_of_the_mean_size": 13.3, "mean_absolute_difference_in_changes_between_members_as_percent_of_their_mean_size": 14.3}}}, {"quantity": "the principal hyperfine coupling of ¹⁴N, for the shell and along the axis where it's largest in HSE06, in MHz", "methods_and_checks": ["These are calculated by DFT in VASP, in HSE06, a dielectric-dependent PBE0, r²SCAN and PBEsol, all at HSE06's static structure, with no spin–orbit coupling. Even in the hybrids, a small isotropic part can be off by tens of per cent or more for that reason, as each record's tests on radicals show. Each cell has one k-point. For the same spin density a coupling goes as 1/S. Against measured couplings, HSE06's median error in size was 7% for nuclei other than transition-metal guests' own, which passed our check, and 39% for those, which missed it: d³ and d⁵ ions were too small, and the d⁷ and d⁸ ions of Co, Ni and Cu too large."], "members": [{"member": "As_N, S = 1/2", "note": "never the lowest charge", "HSE06": 79.5, "DD-PBE0": 77.0, "r²SCAN": 78.0, "PBEsol": 64.9}, {"member": "Fe_Ga, S = 2", "HSE06": 3.32, "DD-PBE0": 3.4, "r²SCAN": 5.05, "PBEsol": 3.23}, {"member": "Li_Ga, S = 1/2", "HSE06": 95.7, "DD-PBE0": 88.3, "r²SCAN": 98.7, "PBEsol": 49.1}, {"member": "Mn_Ga, S = 5/2", "HSE06": 6.03, "DD-PBE0": 6.23, "r²SCAN": 7.32, "PBEsol": 7.05}, {"member": "P_N, S = 1/2", "note": "never the lowest charge", "HSE06": 17.9, "DD-PBE0": 18.1, "r²SCAN": 20.2, "PBEsol": 19.4}, {"member": "v_Ga, S = 1", "note": "another state is close", "HSE06": 55.0, "DD-PBE0": 52.1, "r²SCAN": 63.9, "PBEsol": 39.2}], "agreement": {"margin": 1.0, "all methods": {"on_each_member's_sign": {"agree": 6, "disagree": 0}, "on_each_pair's_order": {"agree": 14, "disagree": 1}}, "DD-PBE0 against HSE06": {"on_each_member's_sign": {"agree": 6, "disagree": 0}, "on_each_pair's_order": {"agree": 15, "disagree": 0}, "mean_difference": -2.05, "mean_absolute_difference_as_percent_of_the_mean_size": 5.2, "mean_absolute_difference_in_changes_between_members_as_percent_of_their_mean_size": 6.9}, "r²SCAN against HSE06": {"on_each_member's_sign": {"agree": 6, "disagree": 0}, "on_each_pair's_order": {"agree": 15, "disagree": 0}, "mean_difference": 2.62, "mean_absolute_difference_as_percent_of_the_mean_size": 7.3, "mean_absolute_difference_in_changes_between_members_as_percent_of_their_mean_size": 8.0}, "PBEsol against HSE06": {"on_each_member's_sign": {"agree": 6, "disagree": 0}, "on_each_pair's_order": {"agree": 14, "disagree": 1}, "mean_difference": -12.4, "mean_absolute_difference_as_percent_of_the_mean_size": 30.9, "mean_absolute_difference_in_changes_between_members_as_percent_of_their_mean_size": 42.5}}}]}